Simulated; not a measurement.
{"series": "Ordered monolayers: R = pentafluorophenyl; α-quartz SiO₂(0001) with 9.7 geminal silanols per nm²; 3.25 molecules per nm²", "what_changes": "the head", "about": "These values are gathered from the members' own records, and the series may have further members that aren't given here. A pair of members is compared in the methods that have both. The methods disagree on it if two put it in opposite orders, each by more than any stated margin, and it's otherwise too close to tell if one is within that margin. Signs are counted likewise. A percentage is null where the mean size is within the margin. Agreement between methods doesn't show that they're right.", "quantities": [{"quantity": "the energy of the equation, per molecule, in eV", "methods_and_checks": ["Plane-wave PAW DFT in VASP 6.6.1, at 0 K with no vibrations. rev-vdW-DF2 relaxed the structures, and r²SCAN+rVV10, optB88-vdW and BEEF-vdW are single points on those. These calculations missed our marks against measured monolayers, as their changes of work function are off by 69 to 87%, mostly too negative, and their energies are unchecked. A second, harder search of 55 random layers found a packing over 0.1 eV lower for 3 of them, by up to 0.3 eV (16%). It moved their changes of work function, which depend strongly on the packing, by about 0.14 eV (12%) on average, and by up to 1.6 eV."], "members": [{"member": "O–H* + R–Si(OH)₃ → O–Si(OH)₂R* + H₂O", "note": "One of the face's O has moved by 1.0 Å under the layer, and the values include that change of the face.", "rev-vdW-DF2": -0.57, "r²SCAN+rVV10": -0.73, "optB88-vdW": -0.87, "BEEF-vdW": -0.34}, {"member": "O–H* + R–SiMe₂(NMe₂) → O–SiMe₂R* + HNMe₂", "note": "This layer is overcrowded: in rev-vdW-DF2 that of 1.95 per nm², at -0.78 eV a molecule, is lower even per area. One of the face's O has moved by 1.0 Å under the layer, and the values include that change of the face.", "rev-vdW-DF2": -0.15, "r²SCAN+rVV10": -0.36, "optB88-vdW": -0.47, "BEEF-vdW": 0.14}], "agreement": {"margin": 0.1, "all methods": {"on_each_member's_sign": {"agree": 1, "disagree": 1}, "on_each_pair's_order": {"agree": 1, "disagree": 0}}, "r²SCAN+rVV10 against rev-vdW-DF2": {"on_each_member's_sign": {"agree": 2, "disagree": 0}, "on_each_pair's_order": {"agree": 1, "disagree": 0}, "mean_difference": -0.185, "mean_absolute_difference_as_percent_of_the_mean_size": 51.4, "mean_absolute_difference_in_changes_between_members_as_percent_of_their_mean_size": 11.9}, "optB88-vdW against rev-vdW-DF2": {"on_each_member's_sign": {"agree": 2, "disagree": 0}, "on_each_pair's_order": {"agree": 1, "disagree": 0}, "mean_difference": -0.31, "mean_absolute_difference_as_percent_of_the_mean_size": 86.1, "mean_absolute_difference_in_changes_between_members_as_percent_of_their_mean_size": 4.8}, "BEEF-vdW against rev-vdW-DF2": {"on_each_member's_sign": {"agree": 1, "disagree": 1}, "on_each_pair's_order": {"agree": 1, "disagree": 0}, "mean_difference": 0.26, "mean_absolute_difference_as_percent_of_the_mean_size": 72.2, "mean_absolute_difference_in_changes_between_members_as_percent_of_their_mean_size": 14.3}}}, {"quantity": "the change of work function, in eV", "methods_and_checks": ["Plane-wave PAW DFT in VASP 6.6.1, at 0 K with no vibrations. rev-vdW-DF2 relaxed the structures, and r²SCAN+rVV10, optB88-vdW and BEEF-vdW are single points on those. These calculations missed our marks against measured monolayers, as their changes of work function are off by 69 to 87%, mostly too negative, and their energies are unchecked. A second, harder search of 55 random layers found a packing over 0.1 eV lower for 3 of them, by up to 0.3 eV (16%). It moved their changes of work function, which depend strongly on the packing, by about 0.14 eV (12%) on average, and by up to 1.6 eV."], "members": [{"member": "O–H* + R–Si(OH)₃ → O–Si(OH)₂R* + H₂O", "note": "One of the face's O has moved by 1.0 Å under the layer, and the values include that change of the face.", "rev-vdW-DF2": 0.33, "r²SCAN+rVV10": 0.31, "optB88-vdW": 0.34, "BEEF-vdW": 0.36}, {"member": "O–H* + R–SiMe₂(NMe₂) → O–SiMe₂R* + HNMe₂", "note": "This layer is overcrowded: in rev-vdW-DF2 that of 1.95 per nm², at -0.78 eV a molecule, is lower even per area. One of the face's O has moved by 1.0 Å under the layer, and the values include that change of the face.", "rev-vdW-DF2": 0.08, "r²SCAN+rVV10": 0.05, "optB88-vdW": 0.09, "BEEF-vdW": 0.12}], "agreement": {"margin": 0.3, "all methods": {"on_each_member's_sign": {"agree": 1, "disagree": 0, "too_close_to_tell": 1}, "on_each_pair's_order": {"agree": 0, "disagree": 0, "too_close_to_tell": 1}}, "r²SCAN+rVV10 against rev-vdW-DF2": {"on_each_member's_sign": {"agree": 1, "disagree": 0, "too_close_to_tell": 1}, "on_each_pair's_order": {"agree": 0, "disagree": 0, "too_close_to_tell": 1}, "mean_difference": -0.025, "mean_absolute_difference_as_percent_of_the_mean_size": null, "mean_absolute_difference_in_changes_between_members_as_percent_of_their_mean_size": null}, "optB88-vdW against rev-vdW-DF2": {"on_each_member's_sign": {"agree": 1, "disagree": 0, "too_close_to_tell": 1}, "on_each_pair's_order": {"agree": 0, "disagree": 0, "too_close_to_tell": 1}, "mean_difference": 0.01, "mean_absolute_difference_as_percent_of_the_mean_size": null, "mean_absolute_difference_in_changes_between_members_as_percent_of_their_mean_size": null}, "BEEF-vdW against rev-vdW-DF2": {"on_each_member's_sign": {"agree": 1, "disagree": 0, "too_close_to_tell": 1}, "on_each_pair's_order": {"agree": 0, "disagree": 0, "too_close_to_tell": 1}, "mean_difference": 0.035, "mean_absolute_difference_as_percent_of_the_mean_size": null, "mean_absolute_difference_in_changes_between_members_as_percent_of_their_mean_size": null}}}]}